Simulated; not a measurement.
{"formula": "NaAcTi2O6", "space_group": "Imm2", "property": "band gap", "method": {"name": "HSE06, without phonons or spin–orbit coupling, but for the values that name the coupling", "program": "dft", "known_error": "In our tests on 25 oxides of early transition metals to which it gave 2 to 4 eV, HSE06 missed the measured gap, mostly an edge of absorption, by 0.4 eV on average, and was usually too wide."}, "notes": ["The change that spin–orbit coupling makes to the gap is from HSE06 made self-consistent with it."], "values": {"band_gap_eV": 3.48, "gap_type": "direct", "valence_top_at": "Γ", "conduction_bottom_at": "Γ", "least_direct_gap_eV": 3.48, "band_gap_with_spin_orbit_eV": 3.47, "least_direct_gap_with_spin_orbit_eV": 3.47}, "structure": {"cell": {"a": 5.534, "b": 7.784, "c": 5.531}, "sites": [["Na", "2a", 0, 0, 0], ["Ac", "2b", 0, 0.5, 0.0026], ["Ti", "4d", 0, 0.249, 0.4983], ["O", "2a", 0, 0, 0.5487], ["O", "2b", 0, 0.5, 0.4821], ["O", "8e", 0.2484, 0.2335, 0.2617]], "relaxed_in": "r²SCAN", "starting_structure": "a guess, made by putting other elements into another crystal's structure, and relaxing or resizing it with learned potentials"}, "ground_state": {"method": "r²SCAN", "program": "dft", "energy_above_hull_meV_per_atom": 14, "band_gap_eV": 2.39, "band_gap_with_spin_orbit_eV": 2.39, "magnetic_order": "none"}, "notes_on_the_results": {"notes": ["The remaining notes are on the crystal's structure and ground state.", "The crystal's relaxation began in space group Pmn2_1 with 20 atoms in the primitive cell, and ended within 0.03 Å of the higher symmetry of space group Imm2.", "The crystal lies 14 meV per atom above another structure of this formula, one from our own calculations in space group Amm2."]}, "run_times": {"this_property": ["HSE06 single point with band energies, 2 runs (10 atoms): 8 s (3×3×3 k-mesh, bands at 1 k-point) and 24 s (4×4×4 k-mesh, bands at 3 k-points) on 16 vCPUs (Intel Xeon).", "HSE06+SOC single point with band energies (10 atoms, 3×3×3 k-mesh, bands at 1 k-point): 2.1 min on 32 vCPUs (Intel Xeon).", "Together these used 77 vCPU-minutes."]}}